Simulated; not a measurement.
{"series": "Thermal ALD on Rh(111) from Rh(EtCp)(cod)", "what_changes": "the co-reactant", "about": "These values are gathered from the members' own records, and the series may have further members that aren't given here. A pair of members is compared in the methods that have both. The methods disagree on it if two put it in opposite orders, each by more than any stated margin, and it's otherwise too close to tell if one is within that margin. Signs are counted likewise. A percentage is null where the mean size is within the margin. Agreement between methods doesn't show that they're right.", "quantities": [{"quantity": "the lowest temperature at which the film grows, limited or not, in K", "methods_and_checks": ["Our own mean-field simulations of thermal ALD on one face of the film, every 25 °C from 50 to 650 °C, with rate constants from plane-wave DFT: rev-vdW-DF2's structures and vibrations, and each functional's single points. Doses are 10 Pa of the precursor for 2 s and 100 Pa of each co-reactant for 10 s. optB88-vdW is close kin to rev-vdW-DF2, and RPBE has no dispersion, which can give a molecule a false barrier to landing. The model has only the film's own surface and buries free carbon only where a quantity says so, so it can miss the decomposition that ends a real window. It assumes that by-products never return, so that an uphill cycle can run, that a dose of Si or B limits itself, and that just one layer of a compound film can react in a cycle, and mixes freely. It also assumes that H and a co-reactant's own species don't crowd the precursor's, though in DFT's layers they do. Many windows rest on that, so a note gives rev-vdW-DF2's value with shared crowding where it differs. Each cycle has its own list of steps, whose choice can change a carbon-bearing precursor's growth hundreds of times, and decide whether there is any. A full layer can jam, since a step's products need their whole size in it, which can give a false lack of growth. Growth can be very sensitive to those sizes: making one residue 7% smaller cut one cycle's a hundredfold, and giving fragments that differ only in H their own sizes, in place of one, moved some onsets by over 200 K, in several functionals alike. Growth counts as the film's where it's near its composition, the precursor doesn't go on depositing with its residues, and no one foreign solid stays favoured, with over one atom a nm² of its foreign elements on the face, through all the doses (in unlimited growth, the precursor's) of the last cycle, or of most of the last ones where they swing. One usually is after some dose, so a real film may be impure. Growth doesn't count as self-limited where a longer dose of the precursor, or of a co-reactant with Al or Zn, was found to raise the deposit steeply, to several layers. All four functionals put every checked deposition from a halide, a carbonyl or RuO4 too far uphill, by about half of its enthalpy's mean size, so a lack of growth, or etching, may be false even where they agree. This model missed our pass mark against published processes (70% of each outcome right, and temperatures within 50 K, better than guessing their median and 75% in order). So did an earlier version, whose cases guided its changes. It ran at its own doses, on flat faces, and is fitted to no case, but wasn't built blind to any. Growth counted, self-limited or not, at any temperature that the paper tried, unless one foreign solid stayed favoured. The figures are rev-vdW-DF2's. Its new cases are too few for a pass. Of 6 processes that grew the metal, it grew it in 3, but all of those are just old cases with one more dose. In 6 that grew an oxide or a nitride, it grew no metal, but nothing else either. For 7 precursors, its temperatures of decomposition were a mean 219 K from the published ones (42% of the absolute temperature; +162 K with its sign), or 120 K (23%; +40 K) if their carbon can become graphite, against 85 K for guessing their median. Many of the published ones are only upper bounds, and one is disputed. On the old cases, which are no test of the changes, it grew the metal in 19 of the 24 that did (RPBE in 4, and rev-vdW-DF2 in 2 if every adsorbate crowds every other), and wrongly in 3 of the 11 that didn't. It was off by 78 K (16%; +58 K) in 18 lowest reported temperatures of growth, against 47 K for guessing, and by 267 K (50%; +255 K) in 8 of decomposition, or 126 K (24%; +37 K) with graphite, against 86 K. Temperatures outside 50 to 650 °C count as those ends, and without graphite 9 of the 15 precursors didn't decompose below 650 °C. Most of the processes that grew the metal burn the ligands of Ru, Rh or Ir, and none confirms the model's growth from a chloride, or of a silicide or an aluminide. The model also missed our pass mark on published processes for Co, Cu, Ni, Pt, W and four nitrides, with no silicide or aluminide among them. They were listed beforehand, but the model was then changed after runs on closely related cycles, and a few weren't calculated. In rev-vdW-DF2 it grew the metal in 13 of 15 that did (7 if every adsorbate crowds every other, and 4 in RPBE), though two of those were only a Cu precursor's own decomposition. The count stayed at 13 until more of nitrogen's steps were added, which made it 14, but that came after these results had been seen, so the gain is no test. It grew the metal in just 2 of 12 more that had been set aside as poorer tests. It grew a conducting nitride in 2 of 10 that did, and only from 450 °C. Of 28 that gave an oxide, another nitride or nothing, it wrongly grew the conductor in 11 (4 with that crowding), and nothing in 14. With O₂ or O₃ as the only co-reactant, all 12 processes of Co, Cu, Ni and W really gave oxides, but it gave the metal in 7. It was off by a mean 122 K (23% of the absolute temperature; +89 K with its sign) in 11 lowest reported temperatures of growth, most of all on the nitrides, against 79 K for guessing their median. In 11 temperatures of decomposition, many only bounds and none on Cu or Ni, it was off by 264 K (51%; +264 K), or 135 K (26%; +84 K) with graphite, against 66 K. Those figures count as 650 °C the 2 that didn't grow below that, and the 7 that didn't decompose (1 with graphite)."], "members": [{"member": "(CH3)2NNH2", "note": "None up to 923 K in rev-vdW-DF2, r²SCAN+rVV10, optB88-vdW and RPBE. With shared crowding, 773 K. The cycles already deposit from 698 K in rev-vdW-DF2 (solid C), 748 K in r²SCAN+rVV10 (solid C) and 723 K in optB88-vdW (solid C), and only the favouring of that solid keeps this from counting. How much of it would form wasn't calculated. The precursor's carbon has no sink in the model's main runs, so any that stays shuts the face, and limits the growth by assumption. A lack of deposition by the precursor alone, or a window's upper end, is therefore no sign that it's stable. In the other limit, if its carbon can also become graphite with no barrier, which may be too easy, the precursor alone first goes on depositing at 325 °C in rev-vdW-DF2. Only bare C atoms and chains become graphite, so any other fragments can jam the face, and delay that by over 100 K."}, {"member": "(CH3)3CNH2", "note": "None up to 923 K in rev-vdW-DF2, r²SCAN+rVV10, optB88-vdW and RPBE. The precursor's carbon has no sink in the model's main runs, so any that stays shuts the face, and limits the growth by assumption. A lack of deposition by the precursor alone, or a window's upper end, is therefore no sign that it's stable. In the other limit, if its carbon can also become graphite with no barrier, which may be too easy, the precursor alone first goes on depositing at 325 °C in rev-vdW-DF2. Only bare C atoms and chains become graphite, so any other fragments can jam the face, and delay that by over 100 K."}, {"member": "CH3CH(CH3)OH", "note": "None up to 923 K in rev-vdW-DF2, r²SCAN+rVV10, optB88-vdW and RPBE. The precursor's carbon has no sink in the model's main runs, so any that stays shuts the face, and limits the growth by assumption. A lack of deposition by the precursor alone, or a window's upper end, is therefore no sign that it's stable. In the other limit, if its carbon can also become graphite with no barrier, which may be too easy, the precursor alone first goes on depositing at 325 °C in rev-vdW-DF2. Only bare C atoms and chains become graphite, so any other fragments can jam the face, and delay that by over 100 K."}, {"member": "CH3CH2I and then H2", "note": "None up to 923 K in RPBE. With shared crowding, 673 K. The cycles already deposit from 523 K in optB88-vdW (solid C), and only the favouring of that solid keeps this from counting. How much of it would form wasn't calculated. At 375 °C rev-vdW-DF2 favours solid C after Rh(EtCp)(cod), by 0.82 eV an atom; and C after CH3CH2I, by 0.80 eV an atom. The model keeps such atoms on top, for another dose to remove, so a real film may be less pure, or that solid. The precursor's carbon has no sink in the model's main runs, so any that stays shuts the face, and limits the growth by assumption. A lack of deposition by the precursor alone, or a window's upper end, is therefore no sign that it's stable. In the other limit, if its carbon can also become graphite with no barrier, which may be too easy, the precursor alone first goes on depositing at 325 °C in rev-vdW-DF2. Only bare C atoms and chains become graphite, so any other fragments can jam the face, and delay that by over 100 K. At 250 °C in r²SCAN+rVV10; 250 °C in optB88-vdW the cycles don't settle, but swing, and their mean is given. Such swings need the model's uniform layer, and may not be real.", "rev-vdW-DF2": 548.0, "r²SCAN+rVV10": 573.0, "optB88-vdW": 548.0}, {"member": "CH3CH2OH", "note": "None up to 923 K in rev-vdW-DF2, r²SCAN+rVV10, optB88-vdW and RPBE. The precursor's carbon has no sink in the model's main runs, so any that stays shuts the face, and limits the growth by assumption. A lack of deposition by the precursor alone, or a window's upper end, is therefore no sign that it's stable. In the other limit, if its carbon can also become graphite with no barrier, which may be too easy, the precursor alone first goes on depositing at 325 °C in rev-vdW-DF2. Only bare C atoms and chains become graphite, so any other fragments can jam the face, and delay that by over 100 K."}, {"member": "CH3OH", "note": "None up to 923 K in rev-vdW-DF2, r²SCAN+rVV10, optB88-vdW and RPBE. The precursor's carbon has no sink in the model's main runs, so any that stays shuts the face, and limits the growth by assumption. A lack of deposition by the precursor alone, or a window's upper end, is therefore no sign that it's stable. In the other limit, if its carbon can also become graphite with no barrier, which may be too easy, the precursor alone first goes on depositing at 325 °C in rev-vdW-DF2. Only bare C atoms and chains become graphite, so any other fragments can jam the face, and delay that by over 100 K."}, {"member": "H2", "note": "None up to 923 K in RPBE. With shared crowding, 673 K. The cycles already deposit from 548 K in rev-vdW-DF2 (solid C) and 523 K in optB88-vdW (solid C), and only the favouring of that solid keeps this from counting. How much of it would form wasn't calculated. At 400 °C rev-vdW-DF2 favours solid C after Rh(EtCp)(cod), by 0.83 eV an atom. The model keeps such atoms on top, for another dose to remove, so a real film may be less pure, or that solid. The precursor's carbon has no sink in the model's main runs, so any that stays shuts the face, and limits the growth by assumption. A lack of deposition by the precursor alone, or a window's upper end, is therefore no sign that it's stable. In the other limit, if its carbon can also become graphite with no barrier, which may be too easy, the precursor alone first goes on depositing at 325 °C in rev-vdW-DF2. Only bare C atoms and chains become graphite, so any other fragments can jam the face, and delay that by over 100 K. At 250 to 275 °C in r²SCAN+rVV10; 250 °C in optB88-vdW the cycles don't settle, but swing, and their mean is given. Such swings need the model's uniform layer, and may not be real.", "rev-vdW-DF2": 648.0, "r²SCAN+rVV10": 548.0, "optB88-vdW": 548.0}, {"member": "H2O", "note": "None up to 923 K in RPBE. With shared crowding, 898 K. The cycles already deposit from 598 K in rev-vdW-DF2 (solid C), 623 K in r²SCAN+rVV10 (solid C) and 598 K in optB88-vdW (solid C), and only the favouring of that solid keeps this from counting. How much of it would form wasn't calculated. At 375 °C rev-vdW-DF2 favours solid C after Rh(EtCp)(cod), by 0.84 eV an atom. The model keeps such atoms on top, for another dose to remove, so a real film may be less pure, or that solid. The precursor's carbon has no sink in the model's main runs, so any that stays shuts the face, and limits the growth by assumption. A lack of deposition by the precursor alone, or a window's upper end, is therefore no sign that it's stable. In the other limit, if its carbon can also become graphite with no barrier, which may be too easy, the precursor alone first goes on depositing at 325 °C in rev-vdW-DF2. Only bare C atoms and chains become graphite, so any other fragments can jam the face, and delay that by over 100 K. At 300 to 325 °C in optB88-vdW the cycles don't settle, but swing, and their mean is given. Such swings need the model's uniform layer, and may not be real.", "rev-vdW-DF2": 623.0, "r²SCAN+rVV10": 648.0, "optB88-vdW": 648.0}, {"member": "H2O2", "note": "None up to 923 K in RPBE. With shared crowding, 723 K. The cycles already deposit from 448 K in rev-vdW-DF2 (solid C), 523 K in r²SCAN+rVV10 (solid C) and 473 K in optB88-vdW (solid C), and only the favouring of that solid keeps this from counting. How much of it would form wasn't calculated. At 325 °C rev-vdW-DF2 favours solid C after Rh(EtCp)(cod), by 0.75 eV an atom; and RhO2 after H2O2, by 0.10 eV an atom. The model keeps such atoms on top, for another dose to remove, so a real film may be less pure, or that solid. The precursor's carbon has no sink in the model's main runs, so any that stays shuts the face, and limits the growth by assumption. A lack of deposition by the precursor alone, or a window's upper end, is therefore no sign that it's stable. In the other limit, if its carbon can also become graphite with no barrier, which may be too easy, the precursor alone first goes on depositing at 325 °C in rev-vdW-DF2. Only bare C atoms and chains become graphite, so any other fragments can jam the face, and delay that by over 100 K. At 225 °C in r²SCAN+rVV10 the cycles don't settle, but swing, and their mean is given. Such swings need the model's uniform layer, and may not be real.", "rev-vdW-DF2": 498.0, "r²SCAN+rVV10": 548.0, "optB88-vdW": 498.0}, {"member": "HCHO", "note": "None up to 923 K in rev-vdW-DF2, r²SCAN+rVV10, optB88-vdW and RPBE. The precursor's carbon has no sink in the model's main runs, so any that stays shuts the face, and limits the growth by assumption. A lack of deposition by the precursor alone, or a window's upper end, is therefore no sign that it's stable. In the other limit, if its carbon can also become graphite with no barrier, which may be too easy, the precursor alone first goes on depositing at 325 °C in rev-vdW-DF2. Only bare C atoms and chains become graphite, so any other fragments can jam the face, and delay that by over 100 K."}, {"member": "HCOOH", "note": "None up to 923 K in RPBE. With shared crowding, 723 K. The cycles already deposit from 798 K in r²SCAN+rVV10 (solid C) and 698 K in optB88-vdW (solid C), and only the favouring of that solid keeps this from counting. How much of it would form wasn't calculated. At 475 °C rev-vdW-DF2 favours solid C after Rh(EtCp)(cod), by 0.88 eV an atom. The model keeps such atoms on top, for another dose to remove, so a real film may be less pure, or that solid. The precursor's carbon has no sink in the model's main runs, so any that stays shuts the face, and limits the growth by assumption. A lack of deposition by the precursor alone, or a window's upper end, is therefore no sign that it's stable. In the other limit, if its carbon can also become graphite with no barrier, which may be too easy, the precursor alone first goes on depositing at 325 °C in rev-vdW-DF2. Only bare C atoms and chains become graphite, so any other fragments can jam the face, and delay that by over 100 K.", "rev-vdW-DF2": 748.0, "r²SCAN+rVV10": 823.0, "optB88-vdW": 723.0}, {"member": "HI and then H2", "note": "None up to 923 K in RPBE. With shared crowding, 673 K. The cycles already deposit from 523 K in optB88-vdW (solid C), and only the favouring of that solid keeps this from counting. How much of it would form wasn't calculated. At 375 °C rev-vdW-DF2 favours solid C after Rh(EtCp)(cod), by 0.82 eV an atom; and C after HI, by 0.68 eV an atom. The model keeps such atoms on top, for another dose to remove, so a real film may be less pure, or that solid. The precursor's carbon has no sink in the model's main runs, so any that stays shuts the face, and limits the growth by assumption. A lack of deposition by the precursor alone, or a window's upper end, is therefore no sign that it's stable. In the other limit, if its carbon can also become graphite with no barrier, which may be too easy, the precursor alone first goes on depositing at 325 °C in rev-vdW-DF2. Only bare C atoms and chains become graphite, so any other fragments can jam the face, and delay that by over 100 K. At 225 to 250 °C in r²SCAN+rVV10; 250 °C in optB88-vdW the cycles don't settle, but swing, and their mean is given. Such swings need the model's uniform layer, and may not be real.", "rev-vdW-DF2": 548.0, "r²SCAN+rVV10": 573.0, "optB88-vdW": 548.0}, {"member": "N2H4", "note": "None up to 923 K in RPBE. With shared crowding, 773 K. The cycles already deposit from 598 K in rev-vdW-DF2 (solid C) and 598 K in optB88-vdW (solid C), and only the favouring of that solid keeps this from counting. How much of it would form wasn't calculated. At 375 °C rev-vdW-DF2 favours solid C after Rh(EtCp)(cod), by 0.84 eV an atom. The model keeps such atoms on top, for another dose to remove, so a real film may be less pure, or that solid. The precursor's carbon has no sink in the model's main runs, so any that stays shuts the face, and limits the growth by assumption. A lack of deposition by the precursor alone, or a window's upper end, is therefore no sign that it's stable. In the other limit, if its carbon can also become graphite with no barrier, which may be too easy, the precursor alone first goes on depositing at 325 °C in rev-vdW-DF2. Only bare C atoms and chains become graphite, so any other fragments can jam the face, and delay that by over 100 K. At 350 °C in r²SCAN+rVV10, where no growth is given, Rh starts to deposit within 200 more cycles, though perhaps not as the pure film. A functional was run so long at one temperature at most, so growth may start late at others too. At 325 °C in rev-vdW-DF2; 300 to 325 °C in optB88-vdW the cycles don't settle, but swing, and their mean is given. Such swings need the model's uniform layer, and may not be real.", "rev-vdW-DF2": 623.0, "r²SCAN+rVV10": 648.0, "optB88-vdW": 623.0}, {"member": "N2O", "note": "None up to 923 K in RPBE. With shared crowding, 598 K. The cycles already deposit from 498 K in rev-vdW-DF2 (solid C), 548 K in r²SCAN+rVV10 (solid C) and 473 K in optB88-vdW (solid C), and only the favouring of that solid keeps this from counting. How much of it would form wasn't calculated. At 350 °C rev-vdW-DF2 favours solid C after Rh(EtCp)(cod), by 0.76 eV an atom; and RhO2 after N2O, by 0.07 eV an atom. The model keeps such atoms on top, for another dose to remove, so a real film may be less pure, or that solid. The precursor's carbon has no sink in the model's main runs, so any that stays shuts the face, and limits the growth by assumption. A lack of deposition by the precursor alone, or a window's upper end, is therefore no sign that it's stable. In the other limit, if its carbon can also become graphite with no barrier, which may be too easy, the precursor alone first goes on depositing at 325 °C in rev-vdW-DF2. Only bare C atoms and chains become graphite, so any other fragments can jam the face, and delay that by over 100 K. At 250 °C in r²SCAN+rVV10 the cycles don't settle, but swing, and their mean is given. Such swings need the model's uniform layer, and may not be real.", "rev-vdW-DF2": 548.0, "r²SCAN+rVV10": 598.0, "optB88-vdW": 523.0}, {"member": "NH3", "note": "None up to 923 K in RPBE. With shared crowding, none. The cycles already deposit from 648 K in rev-vdW-DF2 (solid C), 673 K in r²SCAN+rVV10 (solid C) and 623 K in optB88-vdW (solid C), and only the favouring of that solid keeps this from counting. How much of it would form wasn't calculated. At 400 °C rev-vdW-DF2 favours solid C after Rh(EtCp)(cod), by 0.83 eV an atom. The model keeps such atoms on top, for another dose to remove, so a real film may be less pure, or that solid. The precursor's carbon has no sink in the model's main runs, so any that stays shuts the face, and limits the growth by assumption. A lack of deposition by the precursor alone, or a window's upper end, is therefore no sign that it's stable. In the other limit, if its carbon can also become graphite with no barrier, which may be too easy, the precursor alone first goes on depositing at 325 °C in rev-vdW-DF2. Only bare C atoms and chains become graphite, so any other fragments can jam the face, and delay that by over 100 K. At 375 °C in rev-vdW-DF2; 375 to 400 °C in r²SCAN+rVV10; 350 to 400 °C in optB88-vdW the cycles don't settle, but swing, and their mean is given. Such swings need the model's uniform layer, and may not be real.", "rev-vdW-DF2": 673.0, "r²SCAN+rVV10": 698.0, "optB88-vdW": 673.0}, {"member": "NH3 and then H2", "note": "None up to 923 K in RPBE. With shared crowding, 673 K. The cycles already deposit from 523 K in optB88-vdW (solid C), and only the favouring of that solid keeps this from counting. How much of it would form wasn't calculated. At 375 °C rev-vdW-DF2 favours solid C after Rh(EtCp)(cod), by 0.82 eV an atom; and C after NH3, by 0.72 eV an atom. The model keeps such atoms on top, for another dose to remove, so a real film may be less pure, or that solid. The precursor's carbon has no sink in the model's main runs, so any that stays shuts the face, and limits the growth by assumption. A lack of deposition by the precursor alone, or a window's upper end, is therefore no sign that it's stable. In the other limit, if its carbon can also become graphite with no barrier, which may be too easy, the precursor alone first goes on depositing at 325 °C in rev-vdW-DF2. Only bare C atoms and chains become graphite, so any other fragments can jam the face, and delay that by over 100 K. At 225 to 250 °C in r²SCAN+rVV10; 250 °C in optB88-vdW the cycles don't settle, but swing, and their mean is given. Such swings need the model's uniform layer, and may not be real.", "rev-vdW-DF2": 548.0, "r²SCAN+rVV10": 573.0, "optB88-vdW": 548.0}, {"member": "O2", "note": "None up to 923 K in RPBE. With shared crowding, 723 K. The cycles already deposit from 448 K in rev-vdW-DF2 (solid C) and 473 K in r²SCAN+rVV10 (solid C), and only the favouring of that solid keeps this from counting. How much of it would form wasn't calculated. At 300 °C rev-vdW-DF2 favours solid C after Rh(EtCp)(cod), by 0.74 eV an atom; and RhO2 after O2, by 0.40 eV an atom. The model keeps such atoms on top, for another dose to remove, so a real film may be less pure, or that solid. Its outcome depends on steps whose tops weren't found. The precursor's carbon has no sink in the model's main runs, so any that stays shuts the face, and limits the growth by assumption. A lack of deposition by the precursor alone, or a window's upper end, is therefore no sign that it's stable. In the other limit, if its carbon can also become graphite with no barrier, which may be too easy, the precursor alone first goes on depositing at 325 °C in rev-vdW-DF2. Only bare C atoms and chains become graphite, so any other fragments can jam the face, and delay that by over 100 K. RhO2 leaves as fast as its vapour pressure in the model allows at 350 to 400 °C in RPBE. That rate is an upper bound, and the pressure can be several powers of ten off, so any etching, onset or end of growth there is unsure. At 200 °C in r²SCAN+rVV10 the cycles don't settle, but swing, and their mean is given. Such swings need the model's uniform layer, and may not be real. Up to 400 °C the film is etched as RhO2 in only some functionals (375 to 400 °C in RPBE), so that may be their error. At 375 °C that gas's vapour pressure is about 1e-17 Pa in rev-vdW-DF2, 1e-23 Pa in r²SCAN+rVV10, 1e-18 Pa in optB88-vdW and 1e-5 Pa in RPBE.", "rev-vdW-DF2": 473.0, "r²SCAN+rVV10": 498.0, "optB88-vdW": 498.0}, {"member": "O2 and then CH3OH", "note": "None up to 923 K in RPBE. With shared crowding, 698 K. The cycles already deposit from 423 K in rev-vdW-DF2 (solid C) and 473 K in r²SCAN+rVV10 (solid C), and only the favouring of that solid keeps this from counting. How much of it would form wasn't calculated. At 300 °C rev-vdW-DF2 favours solid C after Rh(EtCp)(cod), by 0.74 eV an atom; and RhO2 after O2, by 0.40 eV an atom; and C after CH3OH, by 0.21 eV an atom. The model keeps such atoms on top, for another dose to remove, so a real film may be less pure, or that solid. The precursor's carbon has no sink in the model's main runs, so any that stays shuts the face, and limits the growth by assumption. A lack of deposition by the precursor alone, or a window's upper end, is therefore no sign that it's stable. In the other limit, if its carbon can also become graphite with no barrier, which may be too easy, the precursor alone first goes on depositing at 325 °C in rev-vdW-DF2. Only bare C atoms and chains become graphite, so any other fragments can jam the face, and delay that by over 100 K. RhO2 leaves as fast as its vapour pressure in the model allows at 350 to 400 °C in RPBE. That rate is an upper bound, and the pressure can be several powers of ten off, so any etching, onset or end of growth there is unsure. Up to 400 °C the film is etched as RhO2 in only some functionals (375 to 400 °C in RPBE), so that may be their error. At 375 °C that gas's vapour pressure is about 1e-17 Pa in rev-vdW-DF2, 1e-23 Pa in r²SCAN+rVV10, 1e-18 Pa in optB88-vdW and 1e-5 Pa in RPBE.", "rev-vdW-DF2": 448.0, "r²SCAN+rVV10": 498.0, "optB88-vdW": 423.0}, {"member": "O2 and then H2", "note": "None up to 923 K in RPBE. With shared crowding, 623 K. At 275 °C rev-vdW-DF2 favours solid C after Rh(EtCp)(cod), by 0.75 eV an atom; and RhO2 after O2, by 0.39 eV an atom. The model keeps such atoms on top, for another dose to remove, so a real film may be less pure, or that solid. The precursor's carbon has no sink in the model's main runs, so any that stays shuts the face, and limits the growth by assumption. A lack of deposition by the precursor alone, or a window's upper end, is therefore no sign that it's stable. In the other limit, if its carbon can also become graphite with no barrier, which may be too easy, the precursor alone first goes on depositing at 325 °C in rev-vdW-DF2. Only bare C atoms and chains become graphite, so any other fragments can jam the face, and delay that by over 100 K. RhO2 leaves as fast as its vapour pressure in the model allows at 350 to 400 °C in RPBE. That rate is an upper bound, and the pressure can be several powers of ten off, so any etching, onset or end of growth there is unsure. At 125 °C in optB88-vdW the cycles don't settle, but swing, and their mean is given. Such swings need the model's uniform layer, and may not be real. Up to 400 °C the film is etched as RhO2 in only some functionals (375 to 400 °C in RPBE), so that may be their error. At 375 °C that gas's vapour pressure is about 1e-17 Pa in rev-vdW-DF2, 1e-23 Pa in r²SCAN+rVV10, 1e-18 Pa in optB88-vdW and 1e-5 Pa in RPBE.", "rev-vdW-DF2": 423.0, "r²SCAN+rVV10": 448.0, "optB88-vdW": 398.0}, {"member": "O2 and then NH3", "note": "None up to 923 K in RPBE. With shared crowding, 623 K. The cycles already deposit from 448 K in rev-vdW-DF2 (solid C) and 473 K in r²SCAN+rVV10 (solid C), and only the favouring of that solid keeps this from counting. How much of it would form wasn't calculated. At 300 °C rev-vdW-DF2 favours solid C after Rh(EtCp)(cod), by 0.74 eV an atom; and RhO2 after O2, by 0.40 eV an atom; and RhO2 after NH3, by 0.39 eV an atom. The model keeps such atoms on top, for another dose to remove, so a real film may be less pure, or that solid. Its outcome depends on steps whose tops weren't found. The precursor's carbon has no sink in the model's main runs, so any that stays shuts the face, and limits the growth by assumption. A lack of deposition by the precursor alone, or a window's upper end, is therefore no sign that it's stable. In the other limit, if its carbon can also become graphite with no barrier, which may be too easy, the precursor alone first goes on depositing at 325 °C in rev-vdW-DF2. Only bare C atoms and chains become graphite, so any other fragments can jam the face, and delay that by over 100 K. RhO2 leaves as fast as its vapour pressure in the model allows at 350 to 400 °C in RPBE. That rate is an upper bound, and the pressure can be several powers of ten off, so any etching, onset or end of growth there is unsure. Up to 400 °C the film is etched as RhO2 in only some functionals (375 to 400 °C in RPBE), so that may be their error. At 375 °C that gas's vapour pressure is about 1e-17 Pa in rev-vdW-DF2, 1e-23 Pa in r²SCAN+rVV10, 1e-18 Pa in optB88-vdW and 1e-5 Pa in RPBE.", "rev-vdW-DF2": 473.0, "r²SCAN+rVV10": 498.0, "optB88-vdW": 498.0}, {"member": "O3", "note": "None up to 923 K in RPBE. With shared crowding, 848 K. At 300 °C rev-vdW-DF2 favours solid C after Rh(EtCp)(cod), by 0.74 eV an atom; and RhO2 after O3, by 1.18 eV an atom. The model keeps such atoms on top, for another dose to remove, so a real film may be less pure, or that solid. The precursor's carbon has no sink in the model's main runs, so any that stays shuts the face, and limits the growth by assumption. A lack of deposition by the precursor alone, or a window's upper end, is therefore no sign that it's stable. In the other limit, if its carbon can also become graphite with no barrier, which may be too easy, the precursor alone first goes on depositing at 325 °C in rev-vdW-DF2. Only bare C atoms and chains become graphite, so any other fragments can jam the face, and delay that by over 100 K. RhO2 leaves as fast as its vapour pressure in the model allows at 350 °C in RPBE. That rate is an upper bound, and the pressure can be several powers of ten off, so any etching, onset or end of growth there is unsure.", "rev-vdW-DF2": 473.0, "r²SCAN+rVV10": 523.0, "optB88-vdW": 498.0}, {"member": "O3 and then H2", "note": "None up to 923 K in RPBE. With shared crowding, 523 K. At 275 °C rev-vdW-DF2 favours solid C after Rh(EtCp)(cod), by 0.75 eV an atom; and RhO2 after O3, by 1.21 eV an atom. The model keeps such atoms on top, for another dose to remove, so a real film may be less pure, or that solid. The precursor's carbon has no sink in the model's main runs, so any that stays shuts the face, and limits the growth by assumption. A lack of deposition by the precursor alone, or a window's upper end, is therefore no sign that it's stable. In the other limit, if its carbon can also become graphite with no barrier, which may be too easy, the precursor alone first goes on depositing at 325 °C in rev-vdW-DF2. Only bare C atoms and chains become graphite, so any other fragments can jam the face, and delay that by over 100 K. At 150 °C in r²SCAN+rVV10; 125 °C in optB88-vdW the cycles don't settle, but swing, and their mean is given. Such swings need the model's uniform layer, and may not be real.", "rev-vdW-DF2": 423.0, "r²SCAN+rVV10": 423.0, "optB88-vdW": 398.0}, {"member": "chd", "note": "None up to 923 K in rev-vdW-DF2, r²SCAN+rVV10, optB88-vdW and RPBE. The precursor's carbon has no sink in the model's main runs, so any that stays shuts the face, and limits the growth by assumption. A lack of deposition by the precursor alone, or a window's upper end, is therefore no sign that it's stable. In the other limit, if its carbon can also become graphite with no barrier, which may be too easy, the precursor alone first goes on depositing at 325 °C in rev-vdW-DF2. Only bare C atoms and chains become graphite, so any other fragments can jam the face, and delay that by over 100 K."}], "agreement": {"margin": 25.0, "all methods": {"on_each_member's_sign": {"agree": 16, "disagree": 0}, "on_each_pair's_order": {"agree": 84, "disagree": 1, "too_close_to_tell": 35}}, "r²SCAN+rVV10 against rev-vdW-DF2": {"on_each_member's_sign": {"agree": 16, "disagree": 0}, "on_each_pair's_order": {"agree": 89, "disagree": 1, "too_close_to_tell": 30}, "mean_difference": 25.0, "mean_absolute_difference_as_percent_of_the_mean_size": 6.9, "mean_absolute_difference_in_changes_between_members_as_percent_of_their_mean_size": 29.8}, "optB88-vdW against rev-vdW-DF2": {"on_each_member's_sign": {"agree": 16, "disagree": 0}, "on_each_pair's_order": {"agree": 89, "disagree": 0, "too_close_to_tell": 31}, "mean_difference": -7.81, "mean_absolute_difference_as_percent_of_the_mean_size": 3.7, "mean_absolute_difference_in_changes_between_members_as_percent_of_their_mean_size": 28.9}}}, {"quantity": "the width of the film's window of self-limited growth up to 400 °C, in K (25 for each temperature in it)", "methods_and_checks": ["Our own mean-field simulations of thermal ALD on one face of the film, every 25 °C from 50 to 650 °C, with rate constants from plane-wave DFT: rev-vdW-DF2's structures and vibrations, and each functional's single points. Doses are 10 Pa of the precursor for 2 s and 100 Pa of each co-reactant for 10 s. optB88-vdW is close kin to rev-vdW-DF2, and RPBE has no dispersion, which can give a molecule a false barrier to landing. The model has only the film's own surface and buries free carbon only where a quantity says so, so it can miss the decomposition that ends a real window. It assumes that by-products never return, so that an uphill cycle can run, that a dose of Si or B limits itself, and that just one layer of a compound film can react in a cycle, and mixes freely. It also assumes that H and a co-reactant's own species don't crowd the precursor's, though in DFT's layers they do. Many windows rest on that, so a note gives rev-vdW-DF2's value with shared crowding where it differs. Each cycle has its own list of steps, whose choice can change a carbon-bearing precursor's growth hundreds of times, and decide whether there is any. A full layer can jam, since a step's products need their whole size in it, which can give a false lack of growth. Growth can be very sensitive to those sizes: making one residue 7% smaller cut one cycle's a hundredfold, and giving fragments that differ only in H their own sizes, in place of one, moved some onsets by over 200 K, in several functionals alike. Growth counts as the film's where it's near its composition, the precursor doesn't go on depositing with its residues, and no one foreign solid stays favoured, with over one atom a nm² of its foreign elements on the face, through all the doses (in unlimited growth, the precursor's) of the last cycle, or of most of the last ones where they swing. One usually is after some dose, so a real film may be impure. Growth doesn't count as self-limited where a longer dose of the precursor, or of a co-reactant with Al or Zn, was found to raise the deposit steeply, to several layers. All four functionals put every checked deposition from a halide, a carbonyl or RuO4 too far uphill, by about half of its enthalpy's mean size, so a lack of growth, or etching, may be false even where they agree. This model missed our pass mark against published processes (70% of each outcome right, and temperatures within 50 K, better than guessing their median and 75% in order). So did an earlier version, whose cases guided its changes. It ran at its own doses, on flat faces, and is fitted to no case, but wasn't built blind to any. Growth counted, self-limited or not, at any temperature that the paper tried, unless one foreign solid stayed favoured. The figures are rev-vdW-DF2's. Its new cases are too few for a pass. Of 6 processes that grew the metal, it grew it in 3, but all of those are just old cases with one more dose. In 6 that grew an oxide or a nitride, it grew no metal, but nothing else either. For 7 precursors, its temperatures of decomposition were a mean 219 K from the published ones (42% of the absolute temperature; +162 K with its sign), or 120 K (23%; +40 K) if their carbon can become graphite, against 85 K for guessing their median. Many of the published ones are only upper bounds, and one is disputed. On the old cases, which are no test of the changes, it grew the metal in 19 of the 24 that did (RPBE in 4, and rev-vdW-DF2 in 2 if every adsorbate crowds every other), and wrongly in 3 of the 11 that didn't. It was off by 78 K (16%; +58 K) in 18 lowest reported temperatures of growth, against 47 K for guessing, and by 267 K (50%; +255 K) in 8 of decomposition, or 126 K (24%; +37 K) with graphite, against 86 K. Temperatures outside 50 to 650 °C count as those ends, and without graphite 9 of the 15 precursors didn't decompose below 650 °C. Most of the processes that grew the metal burn the ligands of Ru, Rh or Ir, and none confirms the model's growth from a chloride, or of a silicide or an aluminide. The model also missed our pass mark on published processes for Co, Cu, Ni, Pt, W and four nitrides, with no silicide or aluminide among them. They were listed beforehand, but the model was then changed after runs on closely related cycles, and a few weren't calculated. In rev-vdW-DF2 it grew the metal in 13 of 15 that did (7 if every adsorbate crowds every other, and 4 in RPBE), though two of those were only a Cu precursor's own decomposition. The count stayed at 13 until more of nitrogen's steps were added, which made it 14, but that came after these results had been seen, so the gain is no test. It grew the metal in just 2 of 12 more that had been set aside as poorer tests. It grew a conducting nitride in 2 of 10 that did, and only from 450 °C. Of 28 that gave an oxide, another nitride or nothing, it wrongly grew the conductor in 11 (4 with that crowding), and nothing in 14. With O₂ or O₃ as the only co-reactant, all 12 processes of Co, Cu, Ni and W really gave oxides, but it gave the metal in 7. It was off by a mean 122 K (23% of the absolute temperature; +89 K with its sign) in 11 lowest reported temperatures of growth, most of all on the nitrides, against 79 K for guessing their median. In 11 temperatures of decomposition, many only bounds and none on Cu or Ni, it was off by 264 K (51%; +264 K), or 135 K (26%; +84 K) with graphite, against 66 K. Those figures count as 650 °C the 2 that didn't grow below that, and the 7 that didn't decompose (1 with graphite)."], "members": [{"member": "(CH3)2NNH2", "note": "The precursor's carbon has no sink in the model's main runs, so any that stays shuts the face, and limits the growth by assumption. A lack of deposition by the precursor alone, or a window's upper end, is therefore no sign that it's stable. In the other limit, if its carbon can also become graphite with no barrier, which may be too easy, the precursor alone first goes on depositing at 325 °C in rev-vdW-DF2. Only bare C atoms and chains become graphite, so any other fragments can jam the face, and delay that by over 100 K.", "rev-vdW-DF2": 0.0, "r²SCAN+rVV10": 0.0, "optB88-vdW": 0.0, "RPBE": 0.0}, {"member": "(CH3)3CNH2", "note": "The precursor's carbon has no sink in the model's main runs, so any that stays shuts the face, and limits the growth by assumption. A lack of deposition by the precursor alone, or a window's upper end, is therefore no sign that it's stable. In the other limit, if its carbon can also become graphite with no barrier, which may be too easy, the precursor alone first goes on depositing at 325 °C in rev-vdW-DF2. Only bare C atoms and chains become graphite, so any other fragments can jam the face, and delay that by over 100 K.", "rev-vdW-DF2": 0.0, "r²SCAN+rVV10": 0.0, "optB88-vdW": 0.0, "RPBE": 0.0}, {"member": "CH3CH(CH3)OH", "note": "The precursor's carbon has no sink in the model's main runs, so any that stays shuts the face, and limits the growth by assumption. A lack of deposition by the precursor alone, or a window's upper end, is therefore no sign that it's stable. In the other limit, if its carbon can also become graphite with no barrier, which may be too easy, the precursor alone first goes on depositing at 325 °C in rev-vdW-DF2. Only bare C atoms and chains become graphite, so any other fragments can jam the face, and delay that by over 100 K.", "rev-vdW-DF2": 0.0, "r²SCAN+rVV10": 0.0, "optB88-vdW": 0.0, "RPBE": 0.0}, {"member": "CH3CH2I and then H2", "note": "With shared crowding, 25 K. The precursor's own deposition leaves 50 K of rev-vdW-DF2's window if its carbon can also become graphite with no barrier. At 375 °C rev-vdW-DF2 favours solid C after Rh(EtCp)(cod), by 0.82 eV an atom; and C after CH3CH2I, by 0.80 eV an atom. The model keeps such atoms on top, for another dose to remove, so a real film may be less pure, or that solid. The precursor's carbon has no sink in the model's main runs, so any that stays shuts the face, and limits the growth by assumption. A lack of deposition by the precursor alone, or a window's upper end, is therefore no sign that it's stable. In the other limit, if its carbon can also become graphite with no barrier, which may be too easy, the precursor alone first goes on depositing at 325 °C in rev-vdW-DF2. Only bare C atoms and chains become graphite, so any other fragments can jam the face, and delay that by over 100 K. At 250 °C in r²SCAN+rVV10; 250 °C in optB88-vdW the cycles don't settle, but swing, and their mean is given. Such swings need the model's uniform layer, and may not be real.", "rev-vdW-DF2": 100.0, "r²SCAN+rVV10": 125.0, "optB88-vdW": 75.0, "RPBE": 0.0}, {"member": "CH3CH2OH", "note": "The precursor's carbon has no sink in the model's main runs, so any that stays shuts the face, and limits the growth by assumption. A lack of deposition by the precursor alone, or a window's upper end, is therefore no sign that it's stable. In the other limit, if its carbon can also become graphite with no barrier, which may be too easy, the precursor alone first goes on depositing at 325 °C in rev-vdW-DF2. Only bare C atoms and chains become graphite, so any other fragments can jam the face, and delay that by over 100 K.", "rev-vdW-DF2": 0.0, "r²SCAN+rVV10": 0.0, "optB88-vdW": 0.0, "RPBE": 0.0}, {"member": "CH3OH", "note": "The precursor's carbon has no sink in the model's main runs, so any that stays shuts the face, and limits the growth by assumption. A lack of deposition by the precursor alone, or a window's upper end, is therefore no sign that it's stable. In the other limit, if its carbon can also become graphite with no barrier, which may be too easy, the precursor alone first goes on depositing at 325 °C in rev-vdW-DF2. Only bare C atoms and chains become graphite, so any other fragments can jam the face, and delay that by over 100 K.", "rev-vdW-DF2": 0.0, "r²SCAN+rVV10": 0.0, "optB88-vdW": 0.0, "RPBE": 0.0}, {"member": "H2", "note": "With shared crowding, 25 K. The precursor's own deposition leaves 0 K of rev-vdW-DF2's window if its carbon can also become graphite with no barrier. At 400 °C rev-vdW-DF2 favours solid C after Rh(EtCp)(cod), by 0.83 eV an atom. The model keeps such atoms on top, for another dose to remove, so a real film may be less pure, or that solid. The precursor's carbon has no sink in the model's main runs, so any that stays shuts the face, and limits the growth by assumption. A lack of deposition by the precursor alone, or a window's upper end, is therefore no sign that it's stable. In the other limit, if its carbon can also become graphite with no barrier, which may be too easy, the precursor alone first goes on depositing at 325 °C in rev-vdW-DF2. Only bare C atoms and chains become graphite, so any other fragments can jam the face, and delay that by over 100 K. At 250 to 275 °C in r²SCAN+rVV10; 250 °C in optB88-vdW the cycles don't settle, but swing, and their mean is given. Such swings need the model's uniform layer, and may not be real.", "rev-vdW-DF2": 50.0, "r²SCAN+rVV10": 150.0, "optB88-vdW": 75.0, "RPBE": 0.0}, {"member": "H2O", "note": "With shared crowding, 0 K. The precursor's own deposition leaves 0 K of rev-vdW-DF2's window if its carbon can also become graphite with no barrier. At 375 °C rev-vdW-DF2 favours solid C after Rh(EtCp)(cod), by 0.84 eV an atom. The model keeps such atoms on top, for another dose to remove, so a real film may be less pure, or that solid. The precursor's carbon has no sink in the model's main runs, so any that stays shuts the face, and limits the growth by assumption. A lack of deposition by the precursor alone, or a window's upper end, is therefore no sign that it's stable. In the other limit, if its carbon can also become graphite with no barrier, which may be too easy, the precursor alone first goes on depositing at 325 °C in rev-vdW-DF2. Only bare C atoms and chains become graphite, so any other fragments can jam the face, and delay that by over 100 K. At 300 to 325 °C in optB88-vdW the cycles don't settle, but swing, and their mean is given. Such swings need the model's uniform layer, and may not be real.", "rev-vdW-DF2": 75.0, "r²SCAN+rVV10": 50.0, "optB88-vdW": 50.0, "RPBE": 0.0}, {"member": "H2O2", "note": "With shared crowding, 0 K. The precursor's own deposition leaves 100 K of rev-vdW-DF2's window if its carbon can also become graphite with no barrier. At 325 °C rev-vdW-DF2 favours solid C after Rh(EtCp)(cod), by 0.75 eV an atom; and RhO2 after H2O2, by 0.10 eV an atom. The model keeps such atoms on top, for another dose to remove, so a real film may be less pure, or that solid. The precursor's carbon has no sink in the model's main runs, so any that stays shuts the face, and limits the growth by assumption. A lack of deposition by the precursor alone, or a window's upper end, is therefore no sign that it's stable. In the other limit, if its carbon can also become graphite with no barrier, which may be too easy, the precursor alone first goes on depositing at 325 °C in rev-vdW-DF2. Only bare C atoms and chains become graphite, so any other fragments can jam the face, and delay that by over 100 K. At 225 °C in r²SCAN+rVV10 the cycles don't settle, but swing, and their mean is given. Such swings need the model's uniform layer, and may not be real.", "rev-vdW-DF2": 200.0, "r²SCAN+rVV10": 150.0, "optB88-vdW": 200.0, "RPBE": 0.0}, {"member": "HCHO", "note": "The precursor's carbon has no sink in the model's main runs, so any that stays shuts the face, and limits the growth by assumption. A lack of deposition by the precursor alone, or a window's upper end, is therefore no sign that it's stable. In the other limit, if its carbon can also become graphite with no barrier, which may be too easy, the precursor alone first goes on depositing at 325 °C in rev-vdW-DF2. Only bare C atoms and chains become graphite, so any other fragments can jam the face, and delay that by over 100 K.", "rev-vdW-DF2": 0.0, "r²SCAN+rVV10": 0.0, "optB88-vdW": 0.0, "RPBE": 0.0}, {"member": "HCOOH", "note": "The precursor's carbon has no sink in the model's main runs, so any that stays shuts the face, and limits the growth by assumption. A lack of deposition by the precursor alone, or a window's upper end, is therefore no sign that it's stable. In the other limit, if its carbon can also become graphite with no barrier, which may be too easy, the precursor alone first goes on depositing at 325 °C in rev-vdW-DF2. Only bare C atoms and chains become graphite, so any other fragments can jam the face, and delay that by over 100 K.", "rev-vdW-DF2": 0.0, "r²SCAN+rVV10": 0.0, "optB88-vdW": 0.0, "RPBE": 0.0}, {"member": "HI and then H2", "note": "With shared crowding, 25 K. The precursor's own deposition leaves 50 K of rev-vdW-DF2's window if its carbon can also become graphite with no barrier. At 375 °C rev-vdW-DF2 favours solid C after Rh(EtCp)(cod), by 0.82 eV an atom; and C after HI, by 0.68 eV an atom. The model keeps such atoms on top, for another dose to remove, so a real film may be less pure, or that solid. The precursor's carbon has no sink in the model's main runs, so any that stays shuts the face, and limits the growth by assumption. A lack of deposition by the precursor alone, or a window's upper end, is therefore no sign that it's stable. In the other limit, if its carbon can also become graphite with no barrier, which may be too easy, the precursor alone first goes on depositing at 325 °C in rev-vdW-DF2. Only bare C atoms and chains become graphite, so any other fragments can jam the face, and delay that by over 100 K. At 225 to 250 °C in r²SCAN+rVV10; 250 °C in optB88-vdW the cycles don't settle, but swing, and their mean is given. Such swings need the model's uniform layer, and may not be real.", "rev-vdW-DF2": 100.0, "r²SCAN+rVV10": 125.0, "optB88-vdW": 75.0, "RPBE": 0.0}, {"member": "N2H4", "note": "With shared crowding, 0 K. The precursor's own deposition leaves 0 K of rev-vdW-DF2's window if its carbon can also become graphite with no barrier. At 375 °C rev-vdW-DF2 favours solid C after Rh(EtCp)(cod), by 0.84 eV an atom. The model keeps such atoms on top, for another dose to remove, so a real film may be less pure, or that solid. The precursor's carbon has no sink in the model's main runs, so any that stays shuts the face, and limits the growth by assumption. A lack of deposition by the precursor alone, or a window's upper end, is therefore no sign that it's stable. In the other limit, if its carbon can also become graphite with no barrier, which may be too easy, the precursor alone first goes on depositing at 325 °C in rev-vdW-DF2. Only bare C atoms and chains become graphite, so any other fragments can jam the face, and delay that by over 100 K. At 350 °C in r²SCAN+rVV10, where no growth is given, Rh starts to deposit within 200 more cycles, though perhaps not as the pure film. A functional was run so long at one temperature at most, so growth may start late at others too. At 325 °C in rev-vdW-DF2; 300 to 325 °C in optB88-vdW the cycles don't settle, but swing, and their mean is given. Such swings need the model's uniform layer, and may not be real.", "rev-vdW-DF2": 75.0, "r²SCAN+rVV10": 50.0, "optB88-vdW": 75.0, "RPBE": 0.0}, {"member": "N2O", "note": "With shared crowding, 25 K. The precursor's own deposition leaves 50 K of rev-vdW-DF2's window if its carbon can also become graphite with no barrier. At 350 °C rev-vdW-DF2 favours solid C after Rh(EtCp)(cod), by 0.76 eV an atom; and RhO2 after N2O, by 0.07 eV an atom. The model keeps such atoms on top, for another dose to remove, so a real film may be less pure, or that solid. The precursor's carbon has no sink in the model's main runs, so any that stays shuts the face, and limits the growth by assumption. A lack of deposition by the precursor alone, or a window's upper end, is therefore no sign that it's stable. In the other limit, if its carbon can also become graphite with no barrier, which may be too easy, the precursor alone first goes on depositing at 325 °C in rev-vdW-DF2. Only bare C atoms and chains become graphite, so any other fragments can jam the face, and delay that by over 100 K. At 250 °C in r²SCAN+rVV10 the cycles don't settle, but swing, and their mean is given. Such swings need the model's uniform layer, and may not be real.", "rev-vdW-DF2": 150.0, "r²SCAN+rVV10": 100.0, "optB88-vdW": 175.0, "RPBE": 0.0}, {"member": "NH3", "note": "With shared crowding, 0 K. The precursor's own deposition leaves 0 K of rev-vdW-DF2's window if its carbon can also become graphite with no barrier. At 400 °C rev-vdW-DF2 favours solid C after Rh(EtCp)(cod), by 0.83 eV an atom. The model keeps such atoms on top, for another dose to remove, so a real film may be less pure, or that solid. The precursor's carbon has no sink in the model's main runs, so any that stays shuts the face, and limits the growth by assumption. A lack of deposition by the precursor alone, or a window's upper end, is therefore no sign that it's stable. In the other limit, if its carbon can also become graphite with no barrier, which may be too easy, the precursor alone first goes on depositing at 325 °C in rev-vdW-DF2. Only bare C atoms and chains become graphite, so any other fragments can jam the face, and delay that by over 100 K. At 375 °C in rev-vdW-DF2; 375 to 400 °C in r²SCAN+rVV10; 350 to 400 °C in optB88-vdW the cycles don't settle, but swing, and their mean is given. Such swings need the model's uniform layer, and may not be real.", "rev-vdW-DF2": 25.0, "r²SCAN+rVV10": 0.0, "optB88-vdW": 25.0, "RPBE": 0.0}, {"member": "NH3 and then H2", "note": "With shared crowding, 25 K. The precursor's own deposition leaves 50 K of rev-vdW-DF2's window if its carbon can also become graphite with no barrier. At 375 °C rev-vdW-DF2 favours solid C after Rh(EtCp)(cod), by 0.82 eV an atom; and C after NH3, by 0.72 eV an atom. The model keeps such atoms on top, for another dose to remove, so a real film may be less pure, or that solid. The precursor's carbon has no sink in the model's main runs, so any that stays shuts the face, and limits the growth by assumption. A lack of deposition by the precursor alone, or a window's upper end, is therefore no sign that it's stable. In the other limit, if its carbon can also become graphite with no barrier, which may be too easy, the precursor alone first goes on depositing at 325 °C in rev-vdW-DF2. Only bare C atoms and chains become graphite, so any other fragments can jam the face, and delay that by over 100 K. At 225 to 250 °C in r²SCAN+rVV10; 250 °C in optB88-vdW the cycles don't settle, but swing, and their mean is given. Such swings need the model's uniform layer, and may not be real.", "rev-vdW-DF2": 100.0, "r²SCAN+rVV10": 125.0, "optB88-vdW": 75.0, "RPBE": 0.0}, {"member": "O2", "note": "With shared crowding, 0 K. The precursor's own deposition leaves 125 K of rev-vdW-DF2's window if its carbon can also become graphite with no barrier. At 300 °C rev-vdW-DF2 favours solid C after Rh(EtCp)(cod), by 0.74 eV an atom; and RhO2 after O2, by 0.40 eV an atom. The model keeps such atoms on top, for another dose to remove, so a real film may be less pure, or that solid. Its outcome depends on steps whose tops weren't found. The precursor's carbon has no sink in the model's main runs, so any that stays shuts the face, and limits the growth by assumption. A lack of deposition by the precursor alone, or a window's upper end, is therefore no sign that it's stable. In the other limit, if its carbon can also become graphite with no barrier, which may be too easy, the precursor alone first goes on depositing at 325 °C in rev-vdW-DF2. Only bare C atoms and chains become graphite, so any other fragments can jam the face, and delay that by over 100 K. RhO2 leaves as fast as its vapour pressure in the model allows at 350 to 400 °C in RPBE. That rate is an upper bound, and the pressure can be several powers of ten off, so any etching, onset or end of growth there is unsure. At 200 °C in r²SCAN+rVV10 the cycles don't settle, but swing, and their mean is given. Such swings need the model's uniform layer, and may not be real. Up to 400 °C the film is etched as RhO2 in only some functionals (375 to 400 °C in RPBE), so that may be their error. At 375 °C that gas's vapour pressure is about 1e-17 Pa in rev-vdW-DF2, 1e-23 Pa in r²SCAN+rVV10, 1e-18 Pa in optB88-vdW and 1e-5 Pa in RPBE.", "rev-vdW-DF2": 225.0, "r²SCAN+rVV10": 200.0, "optB88-vdW": 200.0, "RPBE": 0.0}, {"member": "O2 and then CH3OH", "note": "With shared crowding, 0 K. The precursor's own deposition leaves 150 K of rev-vdW-DF2's window if its carbon can also become graphite with no barrier. At 300 °C rev-vdW-DF2 favours solid C after Rh(EtCp)(cod), by 0.74 eV an atom; and RhO2 after O2, by 0.40 eV an atom; and C after CH3OH, by 0.21 eV an atom. The model keeps such atoms on top, for another dose to remove, so a real film may be less pure, or that solid. The precursor's carbon has no sink in the model's main runs, so any that stays shuts the face, and limits the growth by assumption. A lack of deposition by the precursor alone, or a window's upper end, is therefore no sign that it's stable. In the other limit, if its carbon can also become graphite with no barrier, which may be too easy, the precursor alone first goes on depositing at 325 °C in rev-vdW-DF2. Only bare C atoms and chains become graphite, so any other fragments can jam the face, and delay that by over 100 K. RhO2 leaves as fast as its vapour pressure in the model allows at 350 to 400 °C in RPBE. That rate is an upper bound, and the pressure can be several powers of ten off, so any etching, onset or end of growth there is unsure. Up to 400 °C the film is etched as RhO2 in only some functionals (375 to 400 °C in RPBE), so that may be their error. At 375 °C that gas's vapour pressure is about 1e-17 Pa in rev-vdW-DF2, 1e-23 Pa in r²SCAN+rVV10, 1e-18 Pa in optB88-vdW and 1e-5 Pa in RPBE.", "rev-vdW-DF2": 250.0, "r²SCAN+rVV10": 200.0, "optB88-vdW": 275.0, "RPBE": 0.0}, {"member": "O2 and then H2", "note": "With shared crowding, 75 K. The precursor's own deposition leaves 175 K of rev-vdW-DF2's window if its carbon can also become graphite with no barrier. At 275 °C rev-vdW-DF2 favours solid C after Rh(EtCp)(cod), by 0.75 eV an atom; and RhO2 after O2, by 0.39 eV an atom. The model keeps such atoms on top, for another dose to remove, so a real film may be less pure, or that solid. The precursor's carbon has no sink in the model's main runs, so any that stays shuts the face, and limits the growth by assumption. A lack of deposition by the precursor alone, or a window's upper end, is therefore no sign that it's stable. In the other limit, if its carbon can also become graphite with no barrier, which may be too easy, the precursor alone first goes on depositing at 325 °C in rev-vdW-DF2. Only bare C atoms and chains become graphite, so any other fragments can jam the face, and delay that by over 100 K. RhO2 leaves as fast as its vapour pressure in the model allows at 350 to 400 °C in RPBE. That rate is an upper bound, and the pressure can be several powers of ten off, so any etching, onset or end of growth there is unsure. At 125 °C in optB88-vdW the cycles don't settle, but swing, and their mean is given. Such swings need the model's uniform layer, and may not be real. Up to 400 °C the film is etched as RhO2 in only some functionals (375 to 400 °C in RPBE), so that may be their error. At 375 °C that gas's vapour pressure is about 1e-17 Pa in rev-vdW-DF2, 1e-23 Pa in r²SCAN+rVV10, 1e-18 Pa in optB88-vdW and 1e-5 Pa in RPBE.", "rev-vdW-DF2": 275.0, "r²SCAN+rVV10": 250.0, "optB88-vdW": 300.0, "RPBE": 0.0}, {"member": "O2 and then NH3", "note": "With shared crowding, 75 K. The precursor's own deposition leaves 125 K of rev-vdW-DF2's window if its carbon can also become graphite with no barrier. At 300 °C rev-vdW-DF2 favours solid C after Rh(EtCp)(cod), by 0.74 eV an atom; and RhO2 after O2, by 0.40 eV an atom; and RhO2 after NH3, by 0.39 eV an atom. The model keeps such atoms on top, for another dose to remove, so a real film may be less pure, or that solid. Its outcome depends on steps whose tops weren't found. The precursor's carbon has no sink in the model's main runs, so any that stays shuts the face, and limits the growth by assumption. A lack of deposition by the precursor alone, or a window's upper end, is therefore no sign that it's stable. In the other limit, if its carbon can also become graphite with no barrier, which may be too easy, the precursor alone first goes on depositing at 325 °C in rev-vdW-DF2. Only bare C atoms and chains become graphite, so any other fragments can jam the face, and delay that by over 100 K. RhO2 leaves as fast as its vapour pressure in the model allows at 350 to 400 °C in RPBE. That rate is an upper bound, and the pressure can be several powers of ten off, so any etching, onset or end of growth there is unsure. Up to 400 °C the film is etched as RhO2 in only some functionals (375 to 400 °C in RPBE), so that may be their error. At 375 °C that gas's vapour pressure is about 1e-17 Pa in rev-vdW-DF2, 1e-23 Pa in r²SCAN+rVV10, 1e-18 Pa in optB88-vdW and 1e-5 Pa in RPBE.", "rev-vdW-DF2": 225.0, "r²SCAN+rVV10": 200.0, "optB88-vdW": 200.0, "RPBE": 0.0}, {"member": "O3", "note": "With shared crowding, 0 K. The precursor's own deposition leaves 125 K of rev-vdW-DF2's window if its carbon can also become graphite with no barrier. At 300 °C rev-vdW-DF2 favours solid C after Rh(EtCp)(cod), by 0.74 eV an atom; and RhO2 after O3, by 1.18 eV an atom. The model keeps such atoms on top, for another dose to remove, so a real film may be less pure, or that solid. The precursor's carbon has no sink in the model's main runs, so any that stays shuts the face, and limits the growth by assumption. A lack of deposition by the precursor alone, or a window's upper end, is therefore no sign that it's stable. In the other limit, if its carbon can also become graphite with no barrier, which may be too easy, the precursor alone first goes on depositing at 325 °C in rev-vdW-DF2. Only bare C atoms and chains become graphite, so any other fragments can jam the face, and delay that by over 100 K. RhO2 leaves as fast as its vapour pressure in the model allows at 350 °C in RPBE. That rate is an upper bound, and the pressure can be several powers of ten off, so any etching, onset or end of growth there is unsure.", "rev-vdW-DF2": 225.0, "r²SCAN+rVV10": 175.0, "optB88-vdW": 200.0, "RPBE": 0.0}, {"member": "O3 and then H2", "note": "With shared crowding, 125 K. The precursor's own deposition leaves 175 K of rev-vdW-DF2's window if its carbon can also become graphite with no barrier. At 275 °C rev-vdW-DF2 favours solid C after Rh(EtCp)(cod), by 0.75 eV an atom; and RhO2 after O3, by 1.21 eV an atom. The model keeps such atoms on top, for another dose to remove, so a real film may be less pure, or that solid. The precursor's carbon has no sink in the model's main runs, so any that stays shuts the face, and limits the growth by assumption. A lack of deposition by the precursor alone, or a window's upper end, is therefore no sign that it's stable. In the other limit, if its carbon can also become graphite with no barrier, which may be too easy, the precursor alone first goes on depositing at 325 °C in rev-vdW-DF2. Only bare C atoms and chains become graphite, so any other fragments can jam the face, and delay that by over 100 K. At 150 °C in r²SCAN+rVV10; 125 °C in optB88-vdW the cycles don't settle, but swing, and their mean is given. Such swings need the model's uniform layer, and may not be real.", "rev-vdW-DF2": 275.0, "r²SCAN+rVV10": 275.0, "optB88-vdW": 300.0, "RPBE": 0.0}, {"member": "chd", "note": "The precursor's carbon has no sink in the model's main runs, so any that stays shuts the face, and limits the growth by assumption. A lack of deposition by the precursor alone, or a window's upper end, is therefore no sign that it's stable. In the other limit, if its carbon can also become graphite with no barrier, which may be too easy, the precursor alone first goes on depositing at 325 °C in rev-vdW-DF2. Only bare C atoms and chains become graphite, so any other fragments can jam the face, and delay that by over 100 K.", "rev-vdW-DF2": 0.0, "r²SCAN+rVV10": 0.0, "optB88-vdW": 0.0, "RPBE": 0.0}], "agreement": {"margin": 25.0, "all methods but RPBE": {"on_each_member's_sign": {"agree": 14, "disagree": 0, "too_close_to_tell": 9}, "on_each_pair's_order": {"agree": 175, "disagree": 1, "too_close_to_tell": 77}}, "all methods": {"on_each_member's_sign": {"agree": 0, "disagree": 0, "too_close_to_tell": 23}, "on_each_pair's_order": {"agree": 0, "disagree": 1, "too_close_to_tell": 252}}, "r²SCAN+rVV10 against rev-vdW-DF2": {"on_each_member's_sign": {"agree": 14, "disagree": 0, "too_close_to_tell": 9}, "on_each_pair's_order": {"agree": 180, "disagree": 1, "too_close_to_tell": 72}, "mean_difference": -7.61, "mean_absolute_difference_as_percent_of_the_mean_size": 22.3, "mean_absolute_difference_in_changes_between_members_as_percent_of_their_mean_size": 29.6}, "optB88-vdW against rev-vdW-DF2": {"on_each_member's_sign": {"agree": 14, "disagree": 0, "too_close_to_tell": 9}, "on_each_pair's_order": {"agree": 184, "disagree": 0, "too_close_to_tell": 69}, "mean_difference": -2.17, "mean_absolute_difference_as_percent_of_the_mean_size": 12.8, "mean_absolute_difference_in_changes_between_members_as_percent_of_their_mean_size": 17.2}, "RPBE against rev-vdW-DF2": {"on_each_member's_sign": {"agree": 0, "disagree": 0, "too_close_to_tell": 23}, "on_each_pair's_order": {"agree": 0, "disagree": 0, "too_close_to_tell": 253}, "mean_difference": -102.0, "mean_absolute_difference_as_percent_of_the_mean_size": 100.0, "mean_absolute_difference_in_changes_between_members_as_percent_of_their_mean_size": 100.0}}}]}